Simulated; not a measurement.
{"series": "Paramagnetic pairs with a vacancy of Si in α-quartz SiO₂, at the charge +1", "what_changes": "its partner (a small v is a vacancy)", "about": "These values are gathered from the members' own records, and the series may have further members that aren't given here. A pair of members is compared in the methods that have both. The methods disagree on it if two put it in opposite orders, each by more than any stated margin, and it's otherwise too close to tell if one is within that margin. Signs are counted likewise. A percentage is null where the mean size is within the margin. Agreement between methods doesn't show that they're right.", "quantities": [{"quantity": "the principal hyperfine coupling of ¹⁷O, for the shell and along the axis where it's largest in HSE06, in MHz", "methods_and_checks": ["These are calculated by DFT in VASP, in HSE06, a dielectric-dependent PBE0, r²SCAN and PBEsol, all at HSE06's static structure, with no spin–orbit coupling. Even in the hybrids, a small isotropic part can be off by tens of per cent or more for that reason, as each record's tests on radicals show. Each cell has one k-point. For the same spin density a coupling goes as 1/S. Against measured couplings, HSE06's median error in size was 7% for nuclei other than transition-metal guests' own, which passed our check, and 39% for those, which missed it: d³ and d⁵ ions were too small, and the d⁷ and d⁸ ions of Co, Ni and Cu too large."], "members": [{"member": "H_i, S = 1", "HSE06": -84.7, "PBEsol": -56.7}, {"member": "S_O, S = 1/2", "note": "never the lowest charge", "HSE06": -205.0, "DD-PBE0": -226.0, "r²SCAN": -211.0, "PBEsol": -173.0}, {"member": "v_O, S = 1/2", "note": "never the lowest charge", "HSE06": -232.0, "DD-PBE0": -260.0, "r²SCAN": -244.0, "PBEsol": -181.0}]}, {"quantity": "the principal hyperfine coupling of ²⁹Si, for the shell and along the axis where it's largest in HSE06, in MHz", "methods_and_checks": ["These are calculated by DFT in VASP, in HSE06, a dielectric-dependent PBE0, r²SCAN and PBEsol, all at HSE06's static structure, with no spin–orbit coupling. Even in the hybrids, a small isotropic part can be off by tens of per cent or more for that reason, as each record's tests on radicals show. Each cell has one k-point. For the same spin density a coupling goes as 1/S. Against measured couplings, HSE06's median error in size was 7% for nuclei other than transition-metal guests' own, which passed our check, and 39% for those, which missed it: d³ and d⁵ ions were too small, and the d⁷ and d⁸ ions of Co, Ni and Cu too large."], "members": [{"member": "H_i, S = 1", "HSE06": -0.77, "DD-PBE0": -0.81, "r²SCAN": -0.83, "PBEsol": -0.75}, {"member": "S_O, S = 1/2", "note": "never the lowest charge", "HSE06": 17.4, "DD-PBE0": 20.2, "r²SCAN": 17.9, "PBEsol": 14.5}, {"member": "v_O, S = 1/2", "note": "never the lowest charge", "HSE06": 12.5, "DD-PBE0": 12.7, "r²SCAN": 14.6, "PBEsol": 11.5}], "agreement": {"margin": 1.0, "all methods": {"on_each_member's_sign": {"agree": 2, "disagree": 0, "too_close_to_tell": 1}, "on_each_pair's_order": {"agree": 3, "disagree": 0}}, "DD-PBE0 against HSE06": {"on_each_member's_sign": {"agree": 2, "disagree": 0, "too_close_to_tell": 1}, "on_each_pair's_order": {"agree": 3, "disagree": 0}, "mean_difference": 0.987, "mean_absolute_difference_as_percent_of_the_mean_size": 9.9, "mean_absolute_difference_in_changes_between_members_as_percent_of_their_mean_size": 15.6}, "r²SCAN against HSE06": {"on_each_member's_sign": {"agree": 2, "disagree": 0, "too_close_to_tell": 1}, "on_each_pair's_order": {"agree": 3, "disagree": 0}, "mean_difference": 0.847, "mean_absolute_difference_as_percent_of_the_mean_size": 8.7, "mean_absolute_difference_in_changes_between_members_as_percent_of_their_mean_size": 11.9}, "PBEsol against HSE06": {"on_each_member's_sign": {"agree": 2, "disagree": 0, "too_close_to_tell": 1}, "on_each_pair's_order": {"agree": 3, "disagree": 0}, "mean_difference": -1.29, "mean_absolute_difference_as_percent_of_the_mean_size": 12.8, "mean_absolute_difference_in_changes_between_members_as_percent_of_their_mean_size": 16.1}}}]}